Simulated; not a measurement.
{"reaction": "Ru(EtCp)2 + Al(CH3)3 → Ru(EtCp)(CH3) + Al(EtCp)(CH3)2", "what": "Exchange of ligands in the gas: EtCp on Ru changes places with CH3 on the Al of Al(CH3)3.", "abbreviations": {"EtCp": "ethylcyclopentadienyl, C7H9"}, "about": "One reaction of two uncharged molecules in the gas. The first is a precursor for atomic layer or chemical vapour deposition, a fragment of one or the product of its earlier exchanges, and the other a co-reactant, etchant, by-product or radical that it may meet. Such reactions run where doses overlap, and are only analogues of those on a surface. The reaction was listed by rule, so the same pair may react faster in another way, and its molecules may never have been made. Each is taken as a monomer, though some, such as BH3 and many of Al's, dimerise. Formulas show which atoms are joined, and no multiple bonds.", "method": {"program": "PySCF 2.15.1, in Gaussian basis sets with density fitting. Elements beyond Kr have scalar-relativistic core potentials, and lighter ones no relativity.", "search": "The learned potential OrbMol-v2 searched each molecule's shapes, conformers and spins. It sought the path from random guesses with the bonds half made, and by drawing the free molecules together, and followed each saddle down on both sides. Isomers of one complex are taken to interconvert freely.", "structures": "The lowest few forms of each molecule and the lowest path's saddles were relaxed in ωB97X-D3(BJ), in def2-TZVP with def2-SVP on C and H. So were that path's intermediates, and the reactants' complex and the deepest one where the potential binds them by over 34 kJ/mol, in one whole spin. That functional also gave the harmonic vibrations (by finite differences), the dipoles, the Mayer bond orders and the Hirshfeld charges, whose free atoms are spherical, spin-restricted Hartree–Fock ones.", "energies": "Single points on those structures in def2-TZVPD, with no counterpoise correction. ωB97M-V is the main method, and each molecule has the spin that is lowest in it. Open shells are unrestricted, and so is a singlet saddle, pair's complex or molecule with a partly filled d shell, where ωB97X-D3(BJ) finds that lower. Those states were tested for stability only in that functional, from which the others start. The d⁰ molecules of Cr, Ru and Os were tested too, unless a doubt says otherwise, but are taken as open shells only where all four functionals prefer that by 8 kJ/mol or more, since exact exchange favours it. Other singlet molecules are restricted and untested. r²SCAN has no exact exchange, and usually puts barriers too low. Spin–orbit coupling is left out, but for the levels of free O, OH and halogen atoms, which are from separate first-order PBE0 runs in our DFT code.", "thermal_terms": "Ideal gases at 1 bar, of rigid rotors with unscaled harmonic vibrations, each in one conformer. The entropy of modes under about 100 cm⁻¹ is damped by Grimme's formula. All the methods share these terms.", "rates": "Transition-state theory from the free reactants over each saddle, with Eckart's tunnelling. That is in series with their meeting, as hard spheres 5 Å across, and with the products' parting, by detailed balance with such a meeting (or for a single product, with its falling apart at kT/h). They're forward rates, in the limit of high pressure, with any complex in a steady state. An error of 10 kJ/mol changes one eightfold at 300 °C. The shared entropies' error can be tenfold too, and isn't in the spread."}, "known_errors": ["Against measurements on small molecules, ωB97M-V missed three of our five marks. Its reaction enthalpies are off by 7 kJ/mol on average (8%) in 27 cases with no transition metal, which passed, and by 20 (24%) in 14 with one, which missed. Its 16 rates of abstraction are off threefold on average, which passed. Its 12 other rates are off twentyfold, and their changes between like cases by 106%, which missed. The worst are its only two of transition metals: Ti(NMe2)4 with NH3 is ten million times too slow, for no known reason, and Fe(CO)4 with H2, which changes spin, 20,000 times too fast. Its 20 activation energies are off by 7 kJ/mol (42%), which missed. In that order CCSD(T), which lacks that Ti case, is off by 6%, 16%, elevenfold, eightfold and 21%. Four more cases have no calculated rate. Nearly all the rates are of silanes and germanes, and none is of Mo, W, Ru, Rh or Ir, nor of an exchange between centres, a silylation, an addition to an oxo or a transfer of O.", "In 47 random cases with a rate, most of them small, a separate search from other random starts gave one over ten times higher in 1 (2%), by 300,000 times, and over ten times lower in 2.", "DFT refines only the potential's lowest saddle for a stage, unless that fails. "], "molecules": {"Ru(EtCp)2": {"spin": "singlet", "reacting_bonds": ["Ru–C 2.16 Å, order 0.49; summed over that group's 5 donor atoms, 2.42"], "charges_e": ["Ru +0.30"], "dipole_D": 0.2, "symmetry_number": 2}, "Al(CH3)3": {"spin": "singlet", "reacting_bonds": ["Al–C 1.96 Å, order 1.05"], "dipole_D": 0.01, "symmetry_number": 6}, "Ru(EtCp)(CH3)": {"spin": "singlet", "reacting_bonds": ["Ru–C 2.06 Å, order 0.93"], "charges_e": ["Ru +0.36"], "dipole_D": 1.28, "symmetry_number": 1}, "Al(EtCp)(CH3)2": {"spin": "singlet", "reacting_bonds": ["Al–C 2.25 Å, order 0.43; summed over that group's 5 donor atoms, 1.87"], "charges_e": ["Al +0.48"], "dipole_D": 1.22, "symmetry_number": 1}}, "reaction_enthalpy_at_298_K_kJ_mol": {"ωB97M-V": 300.9, "PW6B95-D3(BJ)": 292.9, "PBE0-D3(BJ)": 296.4, "r²SCAN-D4": 290.9, "range": "10.0 kJ/mol, 3% of their mean size", "signs": "agree"}, "of_which_zero_point_kJ_mol": -3.9, "reaction_entropy_at_298_K_J_mol_K": 36.6, "ωB97M-V_reaction_free_energy_at_1_bar_kJ_mol": {"100 °C": 286.8, "200 °C": 282.5, "300 °C": 278.0, "400 °C": 273.5}, "paths": [{"whole_spin": "singlet", "tries": 100, "path": "The lowest found. A lower one may exist.", "stages": [{"saddle_between": "the reactants' complex and an intermediate with both the old and the new bonds, by descents on the potential, whose saddle is like this one", "imaginary_mode_cm-1": "147i", "enthalpy_over_the_free_reactants_at_298_K_kJ_mol": {"ωB97M-V": 137.2, "PW6B95-D3(BJ)": 127.9, "PBE0-D3(BJ)": 133.2, "r²SCAN-D4": 126.9, "range": "10.3 kJ/mol, 8% of their mean size", "signs": "agree"}, "of_which_zero_point_kJ_mol": 2.4, "entropy_at_298_K_J_mol_K": -192.1, "parting": ["Ru–C 2.22 Å, order 0.45; summed over that group's 5 donor atoms, 1.27", "Al–C 2.00 Å, order 0.89"], "forming": ["Ru–C 2.63 Å, order 0.24", "Al–C 2.34 Å, order 0.31; summed over that group's 5 donor atoms, 0.40"], "charge_on_the_first_reactants_atoms_e": 0.27, "structure_Å": "Ru 0.00 0.00 0.00; C -1.02 -3.22 1.53; H -1.77 -3.89 1.97; H -1.38 -2.91 0.53; H -0.10 -3.80 1.39; C -0.79 -2.00 2.42; H -0.42 -2.32 3.41; H -1.74 -1.48 2.60; C 0.19 -1.00 1.85; C 1.36 -1.29 1.07; H 1.67 -2.28 0.73; C 2.02 -0.07 0.76; H 2.91 0.05 0.15; C 1.27 1.00 1.35; H 1.51 2.06 1.29; C 0.15 0.43 2.04; H -0.60 0.96 2.62; C -2.64 3.82 -0.23; H -2.56 4.79 0.30; H -3.58 3.34 0.07; H -2.70 4.02 -1.31; C -1.44 2.92 0.10; H -1.39 2.75 1.18; H -0.50 3.43 -0.19; C -1.52 1.59 -0.61; C -1.31 1.40 -2.03; H -1.07 2.23 -2.71; C -1.83 0.14 -2.40; H -1.77 -0.30 -3.40; C -2.28 -0.50 -1.23; H -2.71 -1.51 -1.18; C -2.18 0.41 -0.14; H -2.63 0.29 0.84; Al 0.89 0.88 -2.62; C 2.08 2.26 -1.85; H 3.01 1.83 -1.44; H 2.37 2.99 -2.62; H 1.61 2.83 -1.03; C 1.01 -1.07 -2.18; H 0.64 -1.47 -3.14; H 0.44 -1.66 -1.44; H 2.07 -1.35 -2.06; C 0.67 1.08 -4.57; H 0.47 2.13 -4.86; H 1.62 0.81 -5.07; H -0.12 0.45 -5.02"}, {"saddle_between": "an intermediate with both the old and the new bonds and the products' complex, by descents in DFT", "imaginary_mode_cm-1": "87i", "enthalpy_over_the_free_reactants_at_298_K_kJ_mol": {"ωB97M-V": 201.3, "PW6B95-D3(BJ)": 193.9, "PBE0-D3(BJ)": 194.7, "r²SCAN-D4": 184.9, "range": "16.4 kJ/mol, 8% of their mean size", "signs": "agree"}, "of_which_zero_point_kJ_mol": 4.2, "entropy_at_298_K_J_mol_K": -196.0, "parting": ["Ru–C 2.26 Å, order 0.49; summed over that group's 5 donor atoms, 0.62", "Al–C 3.31 Å, order 0.04"], "forming": ["Ru–C 2.06 Å, order 1.02", "Al–C 2.31 Å, order 0.33; summed over that group's 5 donor atoms, 0.90"], "other_bonds_between_the_two": ["Ru–Al 2.55 Å, order 0.41"], "charge_on_the_first_reactants_atoms_e": 0.28, "structure_Å": "Ru 0.00 0.00 0.00; C -3.61 -1.30 -1.28; H -2.89 -0.56 -1.65; H -4.43 -0.76 -0.77; H -4.04 -1.82 -2.15; C -2.94 -2.30 -0.33; H -3.68 -3.05 -0.01; H -2.17 -2.86 -0.87; C -2.37 -1.66 0.92; C -1.97 -0.26 1.08; H -2.34 0.52 0.39; C -1.87 -0.03 2.51; H -1.62 0.92 2.97; C -2.04 -1.23 3.16; H -1.93 -1.40 4.23; C -2.32 -2.25 2.19; H -2.56 -3.29 2.40; C -0.08 3.15 -1.58; H -0.91 2.88 -2.25; H 0.13 4.22 -1.72; H -0.41 3.00 -0.55; C 1.17 2.31 -1.88; H 1.51 2.51 -2.91; H 1.99 2.62 -1.22; C 0.96 0.83 -1.72; C -0.18 0.08 -2.21; H -1.02 0.49 -2.77; C 0.00 -1.27 -1.85; H -0.67 -2.09 -2.07; C 1.23 -1.36 -1.09; H 1.69 -2.29 -0.74; C 1.86 -0.07 -1.09; H 2.81 0.18 -0.63; Al -0.16 -2.24 1.21; C -0.07 -3.97 0.23; H -0.25 -3.98 -0.85; H -0.79 -4.67 0.68; H 0.93 -4.40 0.40; C 0.99 -2.31 2.80; H 0.86 -3.29 3.30; H 2.04 -2.24 2.48; H 0.81 -1.52 3.54; C 0.84 0.88 1.66; H 0.65 0.47 2.66; H 1.93 1.07 1.56; H 0.33 1.87 1.63"}], "lowest_complexes_found": [{"what": "an intermediate with both the old and the new bonds", "enthalpy_over_the_free_reactants_at_298_K_kJ_mol": {"ωB97M-V": 129.3, "PW6B95-D3(BJ)": 119.2, "PBE0-D3(BJ)": 117.5, "r²SCAN-D4": 109.3, "range": "20.0 kJ/mol, 17% of their mean size", "signs": "agree"}, "entropy_at_298_K_J_mol_K": -186.4, "parting": ["Ru–C 2.27 Å, order 0.44; summed over that group's 5 donor atoms, 0.97", "Al–C 2.09 Å, order 0.63"], "forming": ["Ru–C 2.25 Å, order 0.51", "Al–C 2.21 Å, order 0.44; summed over that group's 5 donor atoms, 0.65"], "other_bonds_between_the_two": ["Ru–Al 2.74 Å, order 0.16", "Ru–H 2.12 Å, order 0.13"], "charge_on_the_first_reactants_atoms_e": 0.23}]}], "rates": {"°C": [100, 200, 300, 400], "log10_rate_constant_cm3_per_molecule_and_s": {"ωB97M-V": [-49.8, -40.8, -35.0, -31.6], "PW6B95-D3(BJ)": [-48.7, -39.9, -34.3, -31.0], "PBE0-D3(BJ)": [-49.2, -40.3, -34.6, -31.1], "r²SCAN-D4": [-48.4, -39.7, -34.0, -30.4], "range": [1.4, 1.1, 1.0, 1.2]}, "ωB97M-V_log10_chance_per_collision": [-40.2, -31.3, -25.6, -22.2], "ωB97M-V_limited_at_300_°C_by": "the products' parting, so this is only a ceiling, and the need to line up can make the real rate far lower", "ωB97M-V_tunnelling_factor_at_the_highest_saddle": [1.0, 1.0, 1.0, 1.0]}, "run_times": ["search over shapes, conformers and spins, with the learned potential OrbMol-v2, 2 runs (25 to 33 atoms): 121 to 310 s each on 16 vCPUs (AMD EPYC).", "ωB97X-D3(BJ) relaxations and vibrations, and single points in four functionals, in PySCF, 2 runs (21 to 33 atoms): 2,148 to 4,807 s each on 16 vCPUs (AMD EPYC).", "search over shapes, conformers and spins, with the learned potential OrbMol-v2, 2 runs (13 to 21 atoms): 26 to 138 s each on 4 vCPUs (AMD EPYC).", "ωB97X-D3(BJ) relaxations and vibrations, and single points in four functionals, in PySCF (13 atoms): 320 s on 4 vCPUs (AMD EPYC).", "ωB97X-D3(BJ) relaxations and vibrations, and single points in four functionals, in PySCF (25 atoms): 1,921 s on 8 vCPUs (AMD EPYC).", "search for a reaction's path, with the learned potential OrbMol-v2 (46 atoms): 3,196 s on 16 vCPUs (AMD EPYC).", "ωB97X-D3(BJ) saddle search and vibrations, and single points in four functionals, in PySCF (46 atoms): 11,005 s on 32 vCPUs (AMD EPYC).", "ωB97X-D3(BJ) single points along a path, and a saddle search from its top, in PySCF (46 atoms): 38,394 s on 32 vCPUs (AMD EPYC).", "ωB97X-D3(BJ) relaxation of a complex, its vibrations, and single points in four functionals, in PySCF (46 atoms): 11,453 s on 32 vCPUs (AMD EPYC)."]}